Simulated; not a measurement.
{"series": "Adsorption of the compounds MH4 on hydroxylated anatase TiO₂(001), with 4.7 terminal OH per nm², beyond DFT", "what_changes": "the central atom M", "about": "These values are gathered from the members' own records, and the series may have further members that aren't given here. A pair of members is compared in the methods that have both. The methods disagree on it if two put it in opposite orders, each by more than any stated margin, and it's otherwise too close to tell if one is within that margin. Signs are counted likewise. A percentage is null where the mean size is within the margin. Agreement between methods doesn't show that they're right.", "quantities": [{"quantity": "adsorption energy, in eV", "methods_and_checks": ["Plane-wave PAW DFT, with one adsorbate in a periodic slab's cell. A learned potential proposed the poses, r²SCAN+rVV10 relaxed the best, and the other functionals took its lowest structure, which they relaxed again on metals and left as it was elsewhere, so another form may be lower in them. Each value is for the lowest structure found in which the adsorbate stays whole, counted from the clean slab and the free adsorbate, and is negative for binding. A member that reacted in every start, or in effect in its lowest structure, is missing. Reactions weren't searched for and no barrier was calculated, so a member with no remark on a lower product may be only metastable too. Members can also differ in their cell, as each one's coverage shows, and unlike surfaces in their slab's thickness and in how fully they're ended. The methods beyond DFT are single points on r²SCAN+rVV10's structures. The RPA takes the whole slab and PBEsol's orbitals, and rSE adds renormalised single excitations. A CCSD(T)-corrected value is RPA+rSE's on the slab, or failing that r²SCAN+rVV10's, plus CCSD(T)'s difference from it on a capped cluster."], "members": [{"member": "CH4", "note": "0.8 per nm²; no bond to the surface; in r²SCAN+rVV10 its class is unchecked against measurements; in RPA+rSE its class is unchecked against measurements", "RPA+rSE": -0.19, "RPA": -0.13, "r²SCAN+rVV10": -0.19, "rev-vdW-DF2": -0.15, "RPBE-D3": -0.21, "HSE06-D3": -0.21, "ωB97M-V": -0.18}, {"member": "SiH4", "note": "0.8 per nm²; no bond to the surface; in r²SCAN+rVV10 its class is unchecked against measurements; in RPA+rSE its class is unchecked against measurements", "RPA+rSE": -0.28, "RPA": -0.2, "r²SCAN+rVV10": -0.26, "rev-vdW-DF2": -0.22, "RPBE-D3": -0.32, "HSE06-D3": -0.35, "ωB97M-V": -0.29}], "agreement": {"margin": 0.05, "all methods": {"on_each_member's_sign": {"agree": 2, "disagree": 0}, "on_each_pair's_order": {"agree": 1, "disagree": 0}}, "RPA against RPA+rSE": {"on_each_member's_sign": {"agree": 2, "disagree": 0}, "on_each_pair's_order": {"agree": 1, "disagree": 0}, "mean_difference": 0.07, "mean_absolute_difference_as_percent_of_the_mean_size": 29.8, "mean_absolute_difference_in_changes_between_members_as_percent_of_their_mean_size": 22.2}, "r²SCAN+rVV10 against RPA+rSE": {"on_each_member's_sign": {"agree": 2, "disagree": 0}, "on_each_pair's_order": {"agree": 1, "disagree": 0}, "mean_difference": 0.01, "mean_absolute_difference_as_percent_of_the_mean_size": 4.3, "mean_absolute_difference_in_changes_between_members_as_percent_of_their_mean_size": 22.2}, "rev-vdW-DF2 against RPA+rSE": {"on_each_member's_sign": {"agree": 2, "disagree": 0}, "on_each_pair's_order": {"agree": 1, "disagree": 0}, "mean_difference": 0.05, "mean_absolute_difference_as_percent_of_the_mean_size": 21.3, "mean_absolute_difference_in_changes_between_members_as_percent_of_their_mean_size": 22.2}, "RPBE-D3 against RPA+rSE": {"on_each_member's_sign": {"agree": 2, "disagree": 0}, "on_each_pair's_order": {"agree": 1, "disagree": 0}, "mean_difference": -0.03, "mean_absolute_difference_as_percent_of_the_mean_size": 12.8, "mean_absolute_difference_in_changes_between_members_as_percent_of_their_mean_size": 22.2}, "HSE06-D3 against RPA+rSE": {"on_each_member's_sign": {"agree": 2, "disagree": 0}, "on_each_pair's_order": {"agree": 1, "disagree": 0}, "mean_difference": -0.045, "mean_absolute_difference_as_percent_of_the_mean_size": 19.1, "mean_absolute_difference_in_changes_between_members_as_percent_of_their_mean_size": 55.6}, "ωB97M-V against RPA+rSE": {"on_each_member's_sign": {"agree": 2, "disagree": 0}, "on_each_pair's_order": {"agree": 1, "disagree": 0}, "mean_difference": 0.0, "mean_absolute_difference_as_percent_of_the_mean_size": 4.3, "mean_absolute_difference_in_changes_between_members_as_percent_of_their_mean_size": 22.2}}}]}